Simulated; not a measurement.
{"material": "I4₁/a SrZnF₄(112) on Pnma Cd₂GeAs₄(001)", "family": "junctions of semiconductors and insulators", "design": {"substrate": "Cd2GeAs4", "film": "SrZnF4", "fit": 1}, "method": "One abrupt interface between two stoichiometric slabs in vacuum, at 0 K, with the film strained to the substrate. Indices are on the axes of each space group's standard setting. Each crystal was relaxed beforehand in r²SCAN+rVV10 in VASP. The learned potential PET-MAD ranked its faces and endings, and with D3 chose the arrangement, and but for magnetic metals and some other magnets set the film's thinning and inner displacements and each slab's far face, which DFT holds as they are. r²SCAN+rVV10 in our DFT code (PAW, 480 eV, dipole correction) relaxed up to 6 Å on each side of the interface, and the same atoms of each slab alone, for up to three pairs of endings. The values are those of the pair with the highest work of separation less the cost of its two cuts, which is the potential's less what the bare slabs gain in DFT. Band edges are those of the unstrained bulk crystals in HSE06, plus any spin–orbit shift, lined up by the atoms' potentials in each slab's middle, and followed to the interface along any field there. The spin–orbit shifts of Cd₂GeAs₄ and SrZnF₄ are from r²SCAN in VASP.", "check_against_measurements": {"summary": "The valence offsets were compared with published measurements on 103 pairs, whatever face was measured, and the conduction offsets on 40, many of them derived from measured gaps. They were 0.91 and 0.93 eV off (root mean square). Half of the valence offsets were within 0.38 eV, but 19 missed by over 1 eV, and the worst by 3.9 eV. Sorted afterwards, those with a face that is said to be made neutral by a partly filled plane, or with a warning of a field, did no better than predicting no change, and those with a gap of over 6 eV were about 1.2 eV off. The work and the dipole are unchecked. About a fifth of the library was added after this comparison: most of its magnets, ordered alloys and semimetals, every crystal of over 24 atoms, and those with Pr, Nd or a noble gas.", "properties": {"valence offset": {"bar": "missed, with a mean error in a change of 0.92 eV, against a bar of 0.35 and 1.76 for predicting no change", "least_change_taken_as_resolved": "0.95 eV"}, "conduction offset": {"bar": "missed, with a mean error in a change of 0.70 eV, against a bar of 0.35 and 1.42 for predicting no change", "least_change_taken_as_resolved": "0.95 eV"}}}, "known_limit": "Our DFT code often warns that a k-mesh, which is shifted off Γ, lacks the crystal's symmetry. For 107 bulk crystals with that warning, the HSE06 gaps were within 0.1 eV of VASP's. Its effect on the slabs is untested.", "warnings": ["Only those faces of Cd₂GeAs₄ that have small cells were tried, so it may have one of lower energy.", "Nothing tests how far the two crystals would react in time, or whether this interface could be grown. Other faces, endings or oxygen contents can give very different values."], "caution": "Some of these results are doubtful; see the notes after them.", "substrate": {"formula": "Cd2GeAs4", "space_group": "Pnma", "lattice_lengths_A": [7.23, 7.416, 12.73], "face": "(001)", "cells_in_the_ending": 1, "outer_planes_before_relaxing": "As₂, Cd₂ at 0.6 Å, GeAs at 1.2 Å, As at 1.7 Å", "on_the_relaxed_bare_face": "each element's outermost atom lies at a depth of 0.0 Å for As, 1.2 Å for Cd and 1.3 Å for Ge", "hse06_gap_eV": 0.73, "r2scan_rvv10_gap_without_spin_orbit_coupling_eV": 0.57, "spin_orbit_coupling_included": true, "bare_ionisation_energy_eV": 4.81, "bare_electron_affinity_eV": 4.08}, "film": {"formula": "SrZnF4", "space_group": "I4_1/a", "lattice_lengths_A": [5.427, 5.427, 11.55], "face": "(112)", "cells_in_the_ending": 1, "outer_planes_before_relaxing": "F, F₂ at 0.5 Å, Sr₂Zn₂F at 1.2 Å, F at 1.6 Å", "on_the_relaxed_bare_face": "each element's outermost atom lies at a depth of 0.0 Å for F, 0.8 Å for Sr and 0.8 Å for Zn", "note": "The lattice lengths are the unstrained crystal's, and the bare levels the strained film's.", "hse06_gap_eV": 7.66, "r2scan_rvv10_gap_without_spin_orbit_coupling_eV": 5.89, "spin_orbit_coupling_included": true, "bare_ionisation_energy_eV": 9.92, "bare_electron_affinity_eV": 2.26}, "fit": "1 cell of SrZnF₄(112) on 1 of Cd₂GeAs₄(001), with [11-1] along [100], in 53.6 Å² and 128 atoms; the film is strained by +4.3% and −3.4% in the plane and −0.2% along its normal", "values": {"valence_offset_eV": -5.69, "conduction_offset_eV": 1.23, "work_of_separation_J_per_m2": 0.62, "shortest_distance_across_A": 2.27, "interface_dipole_eV": -0.58, "alignment": "straddling (type I), with the lower conduction edge in Cd₂GeAs₄ and the higher valence edge in Cd₂GeAs₄"}, "standard_errors": {}, "definitions": {"valence_offset_eV": "The film's valence edge less the substrate's.", "conduction_offset_eV": "The film's conduction edge less the substrate's.", "work_of_separation_J_per_m2": "The energy to part the interface into two relaxed slabs, with the film still strained.", "shortest_distance_across_A": "The shortest distance between an atom of the substrate and one of the film.", "interface_dipole_eV": "How far joining raises the film's levels against the substrate's, from where a common vacuum level puts them."}, "search": ["the learned potential PET-MAD, with D3's dispersion, relaxed 32 placings, and has a work of separation of 0.72 J/m² for this one", "Cd₂GeAs₄ ends, before relaxing and in one cell of its face, in As₂, Cd₂ at 0.6 Å, GeAs at 1.2 Å, As at 1.7 Å", "SrZnF₄ ends, before relaxing and in one cell of its face, in F, F₂ at 0.5 Å, Sr₂Zn₂F at 1.2 Å, F at 1.6 Å"], "other_endings": [], "bonding": "shortest distance across 2.27 Å (F–Cd, the film's atom first); contacts within 1.17 times their covalent radii and 0.7 Å of both atoms' shortest: F–Cd 3.7 per nm² at 2.27–2.32 Å, Zn–As 1.9 per nm² at 2.44 Å, Sr–As 1.9 per nm² at 3.09 Å", "structure": {"cell_A": [[7.23, 0.0, 0.0], [0.0, 7.416, 0.0], [0.0, 0.0, 57.6]], "symbols": "As As Cd Cd Ge As As As As Ge Cd Cd As As As As Cd Cd Ge As As As As Ge Cd Cd As As As As Cd Cd Ge As As As As Ge Cd Cd As As As As Cd Cd Ge As As As As Ge Cd Cd As As F F F F Sr Sr Zn Zn F F F F F F F F Sr Sr Zn Zn F F F F F F F F Sr Sr Zn Zn F F F F F F F F Sr Sr Zn Zn F F F F F F F F Sr Sr Zn Zn F F F F F F F F Sr Sr Zn Zn F F F F", "substrate_atoms": 56, "positions_from_the_learned_potential_A": [[0.28, 3.78, 7.15], [0.27, 7.35, 7.14], [2.63, 0.0, 8.28], [2.63, 3.7, 8.29], [6.76, 1.86, 8.45], [6.48, 5.56, 8.49], [4.38, 1.85, 9.02], [2.92, 5.56, 10.19], [0.81, 1.85, 10.57], [0.54, 5.56, 10.6], [4.31, 0.21, 11.22], [4.31, 3.51, 11.22], [6.9, 3.62, 11.8], [6.9, 0.08, 11.8], [3.29, 3.61, 13.68], [3.29, 0.1, 13.68], [0.67, 0.19, 14.25], [0.67, 3.52, 14.25], [4.19, 5.56, 14.85], [4.44, 1.85, 14.92], [6.56, 5.56, 15.39], [0.68, 1.85, 16.42], [2.79, 5.56, 16.89], [3.04, 1.85, 16.96], [6.56, 7.23, 17.56], [6.56, 3.9, 17.56], [3.94, 3.81, 18.13], [3.94, 7.32, 18.13], [0.33, 3.81, 20.04], [0.33, 7.32, 20.04], [2.95, 7.23, 20.61], [2.95, 3.9, 20.61], [6.65, 1.85, 21.22], [6.4, 5.56, 21.29], [4.29, 1.85, 21.76], [2.94, 5.56, 22.78], [0.83, 1.85, 23.25], [0.58, 5.56, 23.32], [4.28, 0.19, 23.92], [4.28, 3.52, 23.92], [6.91, 3.61, 24.5], [6.91, 0.1, 24.5], [3.27, 3.59, 26.39], [3.26, 0.05, 26.35], [0.66, 0.2, 26.96], [0.66, 3.53, 27.0], [4.19, 5.55, 27.53], [4.44, 1.79, 27.57], [6.55, 5.59, 28.01], [0.76, 1.74, 29.19], [2.85, 5.54, 29.6], [3.14, 1.82, 29.66], [6.62, 7.15, 30.34], [6.46, 3.73, 29.99], [3.97, 3.76, 30.82], [3.99, 7.3, 30.87], [4.35, 6.67, 50.46], [0.25, 4.65, 50.42], [5.11, 2.55, 50.4], [0.71, 1.55, 49.96], [3.24, 1.32, 49.58], [6.81, 6.77, 49.61], [3.46, 5.32, 49.29], [6.75, 3.1, 49.62], [2.02, 6.58, 49.2], [5.27, 5.03, 48.67], [2.72, 3.6, 48.86], [5.34, 0.81, 48.27], [7.0, 3.22, 47.67], [2.55, 1.04, 47.25], [0.12, 6.58, 47.18], [3.07, 5.45, 46.78], [5.63, 5.0, 46.32], [2.0, 3.22, 46.46], [5.75, 1.38, 46.48], [1.84, 6.9, 46.38], [4.5, 2.83, 46.17], [0.22, 1.63, 45.6], [5.0, 7.25, 45.56], [0.56, 4.77, 45.14], [2.06, 7.17, 44.46], [4.86, 4.69, 44.05], [2.41, 2.89, 44.0], [5.32, 1.68, 43.45], [0.6, 1.32, 43.18], [4.24, 6.91, 43.23], [0.72, 5.08, 43.24], [4.12, 3.15, 43.17], [6.75, 6.55, 42.97], [2.44, 5.34, 42.41], [7.21, 3.54, 42.37], [2.78, 1.06, 41.95], [4.28, 3.46, 41.27], [7.07, 0.98, 40.86], [4.62, 6.6, 40.81], [0.31, 5.39, 40.26], [2.82, 5.03, 39.99], [6.46, 3.2, 40.04], [2.94, 1.37, 40.06], [6.33, 6.86, 39.98], [1.74, 2.84, 39.78], [4.65, 1.63, 39.23], [2.2, 7.25, 39.18], [4.99, 4.77, 38.76], [6.49, 7.17, 38.09], [2.12, 4.78, 37.59], [6.9, 2.88, 37.62], [2.54, 1.85, 36.8], [5.07, 1.43, 36.8], [1.53, 7.03, 36.82], [5.26, 5.3, 36.97], [1.28, 3.32, 36.71], [4.0, 6.69, 36.66], [6.98, 5.4, 36.12], [4.64, 3.72, 36.01], [7.2, 1.06, 35.47], [1.32, 3.59, 34.76], [4.35, 1.12, 34.41], [1.93, 6.53, 34.3], [4.57, 5.67, 33.74], [7.0, 5.48, 33.7], [3.66, 3.38, 33.89], [0.26, 1.78, 33.69], [3.4, 7.28, 33.25], [6.19, 3.16, 33.35], [2.07, 1.68, 33.03], [6.85, 0.27, 32.62], [0.18, 5.24, 31.38]], "relaxed_positions_A": [[0.28, 3.78, 7.15], [0.27, 7.35, 7.14], [2.63, 0.0, 8.28], [2.63, 3.7, 8.29], [6.76, 1.86, 8.45], [6.48, 5.56, 8.49], [4.38, 1.85, 9.02], [2.92, 5.56, 10.19], [0.81, 1.85, 10.57], [0.54, 5.56, 10.6], [4.31, 0.21, 11.22], [4.31, 3.51, 11.22], [6.9, 3.62, 11.8], [6.9, 0.08, 11.8], [3.29, 3.61, 13.68], [3.29, 0.1, 13.68], [0.67, 0.19, 14.25], [0.67, 3.52, 14.25], [4.19, 5.56, 14.85], [4.44, 1.85, 14.92], [6.56, 5.56, 15.39], [0.68, 1.85, 16.42], [2.79, 5.56, 16.89], [3.04, 1.85, 16.96], [6.56, 7.23, 17.56], [6.56, 3.9, 17.56], [3.94, 3.81, 18.13], [3.94, 7.32, 18.13], [0.33, 3.81, 20.04], [0.33, 7.32, 20.04], [2.95, 7.23, 20.61], [2.95, 3.9, 20.61], [6.65, 1.85, 21.22], [6.4, 5.56, 21.29], [4.29, 1.85, 21.76], [2.94, 5.56, 22.78], [0.83, 1.85, 23.25], [0.58, 5.56, 23.32], [4.28, 0.19, 23.92], [4.28, 3.52, 23.92], [6.91, 3.61, 24.5], [6.91, 0.1, 24.5], [3.29, 3.59, 26.43], [3.27, 0.09, 26.37], [0.66, 0.26, 26.96], [0.67, 3.49, 26.99], [4.21, 5.57, 27.55], [4.45, 1.81, 27.63], [6.57, 5.6, 28.0], [0.74, 1.75, 29.25], [2.85, 5.57, 29.62], [3.12, 1.83, 29.7], [6.62, 7.11, 30.32], [6.44, 3.77, 29.98], [3.95, 3.79, 30.86], [4.0, 7.3, 30.92], [4.37, 6.7, 50.48], [0.27, 4.68, 50.44], [5.13, 2.58, 50.42], [0.73, 1.57, 49.98], [3.26, 1.34, 49.61], [6.82, 6.8, 49.64], [3.47, 5.35, 49.32], [6.77, 3.13, 49.65], [2.04, 6.61, 49.22], [5.28, 5.05, 48.69], [2.73, 3.63, 48.89], [5.36, 0.84, 48.29], [7.02, 3.25, 47.69], [2.56, 1.06, 47.28], [0.14, 6.61, 47.2], [3.09, 5.47, 46.8], [5.65, 5.03, 46.34], [2.02, 3.25, 46.48], [5.77, 1.4, 46.51], [1.85, 6.93, 46.4], [4.52, 2.86, 46.2], [0.24, 1.65, 45.63], [5.01, 7.27, 45.58], [0.58, 4.8, 45.17], [2.08, 7.19, 44.49], [4.87, 4.72, 44.07], [2.42, 2.92, 44.03], [5.34, 1.71, 43.48], [0.62, 1.35, 43.21], [4.26, 6.93, 43.26], [0.74, 5.1, 43.27], [4.13, 3.18, 43.19], [6.77, 6.58, 43.0], [2.45, 5.36, 42.44], [7.23, 3.56, 42.39], [2.79, 1.09, 41.98], [4.29, 3.49, 41.3], [7.09, 1.01, 40.88], [4.64, 6.63, 40.84], [0.32, 5.42, 40.29], [2.83, 5.06, 40.02], [6.47, 3.22, 40.07], [2.95, 1.4, 40.08], [6.35, 6.88, 40.01], [1.75, 2.87, 39.81], [4.67, 1.65, 39.25], [2.21, 7.27, 39.2], [5.01, 4.8, 38.79], [6.51, 7.19, 38.11], [2.06, 4.79, 37.67], [6.9, 2.91, 37.67], [2.54, 1.84, 36.92], [5.08, 1.43, 36.81], [1.52, 7.02, 36.82], [5.22, 5.28, 36.96], [1.29, 3.3, 36.75], [3.98, 6.71, 36.77], [6.93, 5.43, 36.13], [4.55, 3.7, 36.1], [7.23, 1.11, 35.53], [1.35, 3.64, 34.84], [4.32, 1.13, 34.49], [1.95, 6.52, 34.38], [4.6, 5.68, 33.9], [7.03, 5.47, 33.7], [3.66, 3.39, 33.91], [0.24, 1.76, 33.7], [3.42, 7.26, 33.3], [6.18, 3.17, 33.48], [2.06, 1.68, 33.14], [6.82, 0.26, 32.69], [0.2, 5.23, 31.41]], "largest_force_eV_per_A": 0.061}, "notes_on_the_results": {"warnings": ["The slab of SrZnF₄ carries a field, by which its levels are put 0.16 eV lower at the interface than in its middle. The values are less sure for that.", "The joined cell has rearranged, moving an atom of F in SrZnF₄ by 2.3 Å, and another search could end elsewhere.", "The crystals have begun to react or mix, and the values include that. These atoms have lost at least half of their shortest bonds to their own crystal, and are bonded to the other: 1 F of SrZnF₄ (from Sr to Cd).", "The comparison with measurements had no search of the whole zone, and took every spin–orbit shift from r²SCAN, so it doesn't test how the edges of Cd₂GeAs₄ are found here."]}, "run_times": ["structure search with the learned potential PET-MAD and D3 (128 atoms): 340 s on 16 vCPUs (AMD EPYC).", "r²SCAN+rVV10 potentials and edges of a bulk crystal in our DFT code, 2 runs (12 to 28 atoms): 11 to 20 s each on 16 vCPUs (AMD EPYC, Intel Xeon).", "HSE06 band edges of a bulk crystal in our DFT code (28 atoms): 53 s on 60 vCPUs (AMD EPYC).", "HSE06 band edges of a bulk crystal in our DFT code (12 atoms): 19 s on 16 vCPUs (AMD EPYC).", "r²SCAN+rVV10 relaxation of a slab in our DFT code, 3 runs (56 to 128 atoms): 45 to 658 s each on 16 vCPUs (Intel Xeon).", "r²SCAN+rVV10 single point of a slab in our DFT code, 3 runs (56 to 128 atoms): 47 to 215 s each on 16 vCPUs (AMD EPYC, Intel Xeon).", "HSE06 band edges of Cd₂GeAs₄, at listed points and over the zone, in our DFT code (28 atoms): 30 s on 16 vCPUs (AMD EPYC).", "HSE06 band edges of SrZnF₄, at listed points and over the zone, in our DFT code (12 atoms): 18 s on 16 vCPUs (AMD EPYC)."]}